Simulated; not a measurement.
{"formula": "La2Mn3Ge5", "space_group": "Ibam", "property": "Bader charges", "method": {"name": "r²SCAN, with Bader's analysis of the density", "program": "our DFT code", "known_error": "In our tests on over 100 crystals, our DFT code's and VASP's mean charges of an element differed by 0.01 e in the median, and by about 0.3 e at most, in perchlorates, where our DFT code's match a calculation with all the electrons."}, "notes": ["Sites are numbered by element in the order of the structure's list, and are given only where an element's atoms differ by 0.05 e or more.", "A Bader charge is not an oxidation state: in a salt it's usually smaller, and in an alloy it also counts how the atoms share the space.", "Our own script averages the atoms' charges, and gives any maximum of the density on a bond between two like atoms of a non-metal or metalloid to those atoms.", "Electrons between the atoms, as in an electride, count as an atom's unless the density has a maximum there.", "The remaining notes are on the crystal's structure and ground state.", "r²SCAN can give a metal moments that are too large, or that the real one lacks, and can choose the wrong order."], "caution": "The crystal's structure or ground state is in some doubt; see the notes after the results.", "values": {"mean_charges_e": {"La": 1.46, "Mn": 0.41, "Ge": -0.83}, "charges_of_unlike_sites_e": {"Mn1": 0.51, "Mn2": 0.35, "Ge1": -0.93, "Ge2": -0.68, "Ge3": -0.93}, "mean_basin_volumes_Å3": {"La": 22.1, "Mn": 14.1, "Ge": 21.9}}, "structure": {"cell": {"a": 10.2, "b": 12.62, "c": 6.098}, "sites": [["La", "8j", 0.2368, 0.3694, 0], ["Mn", "4a", 0, 0, 0.25], ["Mn", "8j", 0.0907, 0.6392, 0], ["Ge", "4b", 0.5, 0, 0.25], ["Ge", "8g", 0, 0.2181, 0.25], ["Ge", "8j", 0.1674, 0.1013, 0]], "relaxed_in": "r²SCAN", "starting_structure": "a guess, made by putting other elements into a known structure and scaling its cell"}, "ground_state": {"method": "r²SCAN", "program": "our DFT code", "energy_above_hull_meV_per_atom": 84, "magnetic_order": "antiferromagnetic", "kind_of_order_is_decided_in_this_method": false}, "notes_on_the_results": {"notes": ["The remaining notes are on the crystal's structure and ground state.", "The magnetic order is undecided, since the lowest states are too close to rank with confidence.", "A non-collinear magnetic order, of which none was calculated, is likely to be lower.", "In its magnetic order, a distortion strains the crystal by up to 0.9% and shifts atoms by up to 0.09 Å, which is averaged out in the structure that is given."]}, "run_times": {"this_property": ["Our DFT code, r²SCAN single point with Bader charges (40 atoms, 128 k-points, spin-polarised): 17 min on 16 vCPUs (Intel Xeon)."]}}